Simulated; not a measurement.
{"material": "P6₃/mmc BaNiO₃(10-10) on R-3m RbSmS₂(10-14)", "family": "junctions of semiconductors and insulators", "design": {"substrate": "RbSmS2", "film": "BaNiO3", "fit": 1}, "method": "One abrupt interface between two stoichiometric slabs in vacuum, at 0 K, with the film strained to the substrate. Indices are on the axes of each space group's standard setting. Each crystal was relaxed beforehand in r²SCAN+rVV10 in VASP. The learned potential PET-MAD ranked its faces and endings, and with D3 chose the arrangement, and but for magnetic metals and some other magnets set the film's thinning and inner displacements and each slab's far face, which DFT holds as they are. r²SCAN+rVV10 in our DFT code (PAW, 480 eV, dipole correction) relaxed up to 6 Å on each side of the interface, and the same atoms of each slab alone, for up to three pairs of endings. The values are those of the pair with the highest work of separation less the cost of its two cuts, which is the potential's less what the bare slabs gain in DFT. Band edges are those of the unstrained bulk crystals in HSE06, plus any spin–orbit shift from r²SCAN in VASP, lined up by the atoms' potentials in each slab's middle, and followed to the interface along any field there.", "check_against_measurements": {"summary": "The valence offsets were compared with published measurements on 103 pairs, whatever face was measured, and the conduction offsets on 40, many of them derived from measured gaps. They were 0.91 and 0.93 eV off (root mean square). Half of the valence offsets were within 0.38 eV, but 19 missed by over 1 eV, and the worst by 3.9 eV. Sorted afterwards, those with a face that is said to be made neutral by a partly filled plane, or with a warning of a field, did no better than predicting no change, and those with a gap of over 6 eV were about 1.2 eV off. The work and the dipole are unchecked. About a fifth of the library was added after this comparison: most of its magnets, ordered alloys and semimetals, every crystal of over 24 atoms, and those with Pr, Nd or a noble gas.", "properties": {"valence offset": {"bar": "missed, with a mean error in a change of 0.92 eV, against a bar of 0.35 and 1.76 for predicting no change", "least_change_taken_as_resolved": "0.95 eV"}, "conduction offset": {"bar": "missed, with a mean error in a change of 0.70 eV, against a bar of 0.35 and 1.42 for predicting no change", "least_change_taken_as_resolved": "0.95 eV"}}}, "known_limit": "Where our DFT code holds a lanthanide's 4f shell in the core, it uses pslibrary's PAW files with an added f projector. That projector was set by agreement with VASP, so a repeat in VASP isn't wholly independent.", "warnings": ["The 4f electrons of Sm are held in the core, as for a trivalent atom, by pslibrary's PAW files with an added f projector that was set by agreement with VASP.", "Nothing tests how far the two crystals would react in time, or whether this interface could be grown. Other faces, endings or oxygen contents can give very different values."], "substrate": {"formula": "RbSmS2", "space_group": "R-3m", "lattice_lengths_A": [4.138, 4.138, 22.897], "face": "(10-14)", "cells_in_the_ending": 1, "outer_planes_before_relaxing": "RbSmS, S at 0.4 Å", "on_the_relaxed_bare_face": "each element's outermost atom lies at a depth of 0.0 Å for Rb, 0.0 Å for S and 0.4 Å for Sm", "hse06_gap_eV": 3.09, "r2scan_rvv10_gap_without_spin_orbit_coupling_eV": 2.55, "spin_orbit_coupling_included": true, "bare_ionisation_energy_eV": 5.21, "bare_electron_affinity_eV": 2.12}, "film": {"formula": "BaNiO3", "space_group": "P6_3/mmc", "lattice_lengths_A": [5.616, 5.616, 4.764], "face": "(10-10)", "cells_in_the_ending": 1, "outer_planes_before_relaxing": "BaO, O₂ at 0.9 Å, Ni₂ at 1.6 Å, O₂ at 2.3 Å", "on_the_relaxed_bare_face": "each element's outermost atom lies at a depth of 0.0 Å for O, 0.0 Å for Ba and 1.4 Å for Ni", "note": "The lattice lengths are the unstrained crystal's, and the bare levels the strained film's.", "hse06_gap_eV": 3.2, "r2scan_rvv10_gap_without_spin_orbit_coupling_eV": 1.62, "spin_orbit_coupling_included": true, "bare_ionisation_energy_eV": 5.37, "bare_electron_affinity_eV": 2.18}, "fit": "4 cells of BaNiO₃(10-10) on 3 of RbSmS₂(10-14), with [0001] along [3-2-1-1], in 111.8 Å² and 272 atoms; the film is strained by +4.3% and +0.2% in the plane and −0.7% along its normal", "values": {"valence_offset_eV": -1.22, "conduction_offset_eV": -1.11, "work_of_separation_J_per_m2": 0.45, "shortest_distance_across_A": 2.48, "interface_dipole_eV": -1.06, "alignment": "staggered (type II), with the lower conduction edge in BaNiO₃ and the higher valence edge in RbSmS₂"}, "standard_errors": {}, "definitions": {"valence_offset_eV": "The film's valence edge less the substrate's.", "conduction_offset_eV": "The film's conduction edge less the substrate's.", "work_of_separation_J_per_m2": "The energy to part the interface into two relaxed slabs, with the film still strained.", "shortest_distance_across_A": "The shortest distance between an atom of the substrate and one of the film.", "interface_dipole_eV": "How far joining raises the film's levels against the substrate's, from where a common vacuum level puts them."}, "search": ["the learned potential PET-MAD, with D3's dispersion, relaxed 32 placings, and has a work of separation of 0.51 J/m² for this one", "RbSmS₂ ends, before relaxing and in one cell of its face, in RbSmS, S at 0.4 Å", "BaNiO₃ ends, before relaxing and in one cell of its face, in BaO, O₂ at 0.9 Å, Ni₂ at 1.6 Å, O₂ at 2.3 Å", "the potential has no spin, and was given Y in place of Sm"], "other_endings": [], "bonding": "shortest distance across 2.48 Å (O–Sm, the film's atom first); contacts within 1.17 times their covalent radii and 0.7 Å of both atoms' shortest: O–Sm 0.9 per nm² at 2.48 Å, O–Rb 4.5 per nm² at 2.79–3.11 Å, Ba–S 3.6 per nm² at 3.15–3.50 Å, Ba–Rb 1.8 per nm² at 3.42–3.43 Å, Ni–Rb 0.9 per nm² at 3.48 Å, Ba–Sm 0.9 per nm² at 3.68 Å", "structure": {"cell_A": [[4.138, 9.005, 0.0], [-8.277, 9.005, 0.0], [0.0, 0.0, 53.76]], "symbols": "S Rb Sm S S Rb Sm S S Rb Sm S S Rb Sm S S Rb Sm S S Rb Sm S S Rb Sm S S Rb Sm S S Rb Sm S S Rb Sm S S Rb Sm S S Rb Sm S S Rb Sm S S Rb Sm S S Rb Sm S S Rb Sm S S Rb Sm S S Rb Sm S Ba O O O Ni Ni O O O Ba Ba O O O Ni Ni O O O Ba Ba O O O Ni Ni O O O Ba Ba O O O Ni Ni O O O Ba Ba O O O Ni Ni O O O Ba Ba O O O Ni Ni O O O Ba Ba O O O Ni Ni O O O Ba Ba O O O Ni Ni O O O Ba Ba O O O Ni Ni O O O Ba Ba O O O Ni Ni O O O Ba Ba O O O Ni Ni O O O Ba Ba O O O Ni Ni O O O Ba Ba O O O Ni Ni O O O Ba Ba O O O Ni Ni O O O Ba Ba O O O Ni Ni O O O Ba Ba O O O Ni Ni O O O Ba Ba O O O Ni Ni O O O Ba Ba O O O Ni Ni O O O Ba Ba O O O Ni Ni O O O Ba Ba O O O Ni Ni O O O Ba", "substrate_atoms": 72, "positions_from_the_learned_potential_A": [[-4.14, 11.27, 6.73], [-6.2, 8.54, 6.71], [-2.07, 12.98, 7.16], [-4.14, 5.89, 7.15], [-2.07, 13.09, 9.78], [-4.14, 10.41, 9.89], [-4.14, 14.99, 9.9], [-6.21, 7.82, 10.12], [-4.14, 14.9, 12.67], [-2.07, 12.3, 12.88], [-6.21, 7.8, 12.88], [-0.0, 9.71, 13.09], [-6.21, 7.79, 15.7], [-4.14, 14.21, 15.92], [-4.14, 9.7, 15.92], [-2.07, 11.61, 16.13], [-4.15, 9.67, 18.64], [-6.24, 7.16, 18.92], [-2.07, 11.44, 18.87], [-0.03, 13.42, 18.94], [-1.97, 11.51, 21.59], [-4.21, 8.66, 22.88], [-4.05, 13.37, 21.57], [-2.18, 15.22, 21.92], [0.0, 2.27, 6.73], [2.07, 8.54, 6.71], [-6.21, 12.98, 7.16], [-4.14, 14.89, 7.15], [-6.21, 13.09, 9.78], [0.0, 1.41, 9.89], [-0.0, 5.98, 9.9], [2.07, 7.82, 10.12], [0.0, 5.89, 12.67], [-6.21, 12.3, 12.88], [2.07, 7.8, 12.88], [-4.14, 9.71, 13.09], [2.07, 7.79, 15.7], [0.0, 5.2, 15.92], [0.0, 0.7, 15.92], [-6.21, 11.61, 16.13], [-0.04, 0.69, 18.68], [2.15, 6.99, 18.94], [-6.27, 11.53, 18.94], [-4.13, 13.34, 18.97], [-6.17, 11.53, 21.7], [-0.29, 0.47, 22.61], [0.05, 4.51, 22.26], [2.27, 6.1, 22.11], [0.0, 11.27, 6.73], [-2.06, 8.54, 6.71], [-2.07, 3.98, 7.16], [0.0, 5.89, 7.15], [-2.07, 4.09, 9.78], [0.0, 10.41, 9.89], [-4.14, 5.98, 9.9], [-2.07, 7.82, 10.12], [-4.14, 5.89, 12.67], [-2.07, 3.3, 12.88], [-2.07, 7.8, 12.88], [-0.0, 0.71, 13.09], [-2.07, 7.79, 15.7], [-4.14, 5.2, 15.92], [0.0, 9.7, 15.92], [-2.07, 2.61, 16.13], [0.05, 9.67, 18.63], [-2.07, 7.07, 18.94], [-2.01, 2.61, 18.94], [0.03, 4.4, 19.19], [-2.22, 2.72, 21.69], [0.27, 8.71, 21.71], [-0.11, 13.53, 21.52], [-2.09, 6.25, 22.05], [0.34, 11.67, 47.03], [-1.21, 1.55, 47.05], [-1.32, 4.33, 46.32], [-4.2, 5.52, 46.32], [-0.69, 2.68, 45.65], [0.34, 4.92, 45.65], [-1.11, 12.28, 44.93], [1.8, 11.07, 44.92], [-0.17, 3.8, 44.2], [-2.77, 4.91, 43.96], [-1.21, 1.54, 42.37], [0.34, 11.67, 42.19], [-3.88, 5.43, 41.47], [-1.64, 4.41, 41.47], [-3.28, 3.79, 40.76], [-2.25, 6.05, 40.76], [1.46, 11.17, 40.04], [-0.78, 12.18, 40.04], [-2.77, 4.92, 39.33], [-5.35, 6.04, 39.15], [0.34, 11.67, 37.54], [-1.21, 1.54, 37.36], [-1.3, 4.3, 36.64], [-4.23, 5.54, 36.64], [-0.69, 2.67, 35.93], [0.34, 4.92, 35.93], [-1.12, 12.29, 35.22], [1.81, 11.05, 35.21], [-0.18, 3.79, 34.5], [-2.76, 4.92, 34.32], [-1.21, 1.54, 32.71], [0.34, 11.67, 32.53], [-3.88, 5.43, 31.81], [-1.64, 4.41, 31.81], [-3.28, 3.79, 31.1], [-2.25, 6.05, 31.1], [1.46, 11.17, 30.39], [-0.78, 12.18, 30.38], [-2.77, 4.92, 29.67], [-5.33, 6.11, 29.5], [0.39, 11.78, 27.94], [-0.98, 2.0, 27.54], [-1.12, 4.72, 26.79], [-4.28, 5.44, 27.01], [-1.77, 13.83, 26.26], [-4.88, 7.1, 26.26], [-1.12, 12.2, 25.57], [-2.18, 2.44, 25.47], [-5.37, 5.95, 24.88], [-2.8, 4.97, 24.86], [-1.73, 7.17, 47.03], [0.86, 6.05, 47.05], [0.75, 8.83, 46.32], [-2.13, 10.02, 46.32], [1.38, 7.18, 45.65], [2.41, 9.42, 45.65], [-3.18, 7.78, 44.93], [-0.27, 6.57, 44.92], [1.89, 8.3, 44.2], [-0.7, 9.42, 43.96], [0.86, 6.04, 42.37], [-1.73, 7.17, 42.19], [-1.82, 9.93, 41.47], [0.43, 8.92, 41.47], [-1.21, 8.3, 40.76], [-0.18, 10.55, 40.76], [-0.61, 6.66, 40.04], [-2.85, 7.68, 40.04], [-0.7, 9.42, 39.33], [-3.28, 10.55, 39.15], [-1.73, 7.17, 37.54], [0.86, 6.05, 37.36], [0.77, 8.8, 36.64], [-2.16, 10.04, 36.64], [1.38, 7.17, 35.93], [2.41, 9.42, 35.93], [-3.19, 7.79, 35.22], [-0.26, 6.55, 35.21], [1.89, 8.3, 34.5], [-0.69, 9.42, 34.32], [0.86, 6.04, 32.71], [-1.73, 7.17, 32.53], [-1.82, 9.93, 31.81], [0.43, 8.92, 31.81], [-1.21, 8.3, 31.1], [-0.18, 10.55, 31.1], [-0.61, 6.66, 30.39], [-2.85, 7.68, 30.38], [-0.7, 9.42, 29.67], [-3.27, 10.57, 29.48], [-1.7, 7.27, 27.88], [1.0, 6.42, 27.58], [0.99, 9.24, 26.91], [-2.17, 9.94, 26.96], [-3.83, 9.33, 26.24], [-2.79, 11.59, 26.24], [-3.24, 7.69, 25.56], [-0.08, 7.03, 25.47], [-3.31, 10.45, 24.84], [-0.61, 9.71, 24.86], [-4.83, 13.92, 47.03], [-2.24, 12.8, 47.05], [-2.35, 15.58, 46.32], [3.04, 7.77, 46.32], [-1.72, 13.94, 45.65], [-4.83, 7.17, 45.65], [1.99, 5.53, 44.93], [-3.37, 13.32, 44.92], [-5.35, 6.05, 44.2], [-3.8, 16.17, 43.96], [-2.25, 12.8, 42.37], [-4.83, 13.92, 42.19], [3.36, 7.68, 41.47], [-2.67, 15.67, 41.47], [-4.31, 15.05, 40.76], [-7.42, 8.3, 40.76], [-3.71, 13.42, 40.04], [2.32, 5.43, 40.04], [-3.8, 16.17, 39.33], [1.89, 8.3, 39.15], [-4.83, 13.92, 37.54], [-2.25, 12.8, 37.36], [-2.33, 15.56, 36.64], [3.02, 7.79, 36.64], [-1.73, 13.92, 35.93], [-4.83, 7.17, 35.93], [1.98, 5.54, 35.22], [-3.37, 13.31, 35.21], [-5.35, 6.04, 34.5], [-3.8, 16.17, 34.32], [-2.25, 12.8, 32.71], [-4.83, 13.92, 32.53], [3.36, 7.68, 31.81], [-2.67, 15.67, 31.81], [-4.31, 15.05, 31.1], [-7.42, 8.3, 31.1], [-3.71, 13.42, 30.39], [2.32, 5.43, 30.38], [-3.8, 16.17, 29.67], [1.91, 8.33, 29.47], [-4.81, 13.96, 27.93], [-2.3, 12.7, 27.68], [-2.4, 15.47, 26.98], [3.23, 8.19, 26.88], [1.57, 7.58, 26.17], [2.62, 9.83, 26.14], [2.18, 5.93, 25.53], [-3.44, 13.23, 25.54], [2.09, 8.7, 24.76], [-3.8, 15.87, 24.76], [-6.9, 9.42, 47.03], [-4.31, 8.3, 47.05], [-4.42, 11.08, 46.32], [0.97, 3.27, 46.32], [-3.79, 9.43, 45.65], [-2.76, 11.67, 45.65], [-0.08, 1.03, 44.93], [-5.44, 8.82, 44.92], [-3.28, 10.55, 44.2], [-5.87, 11.67, 43.96], [-4.32, 8.29, 42.37], [-6.9, 9.42, 42.19], [1.29, 3.18, 41.47], [-4.74, 11.17, 41.47], [-6.38, 10.55, 40.76], [-5.35, 12.8, 40.76], [-5.78, 8.91, 40.04], [0.25, 0.92, 40.04], [-5.87, 11.67, 39.33], [-0.18, 3.79, 39.15], [-6.9, 9.42, 37.54], [-4.31, 8.3, 37.36], [-4.4, 11.06, 36.64], [0.95, 3.29, 36.64], [-3.8, 9.42, 35.93], [-2.76, 11.67, 35.93], [-0.09, 1.03, 35.22], [-5.44, 8.8, 35.21], [-3.28, 10.55, 34.5], [-5.87, 11.67, 34.32], [-4.32, 8.29, 32.71], [-6.9, 9.42, 32.53], [1.29, 3.18, 31.81], [-4.74, 11.17, 31.81], [-6.38, 10.55, 31.1], [-5.35, 12.8, 31.1], [-5.78, 8.91, 30.39], [0.25, 0.92, 30.38], [-5.87, 11.67, 29.67], [-0.13, 3.88, 29.43], [-6.9, 9.4, 27.86], [-4.36, 8.23, 27.69], [-4.43, 10.98, 26.98], [1.1, 3.72, 26.8], [-0.52, 3.07, 26.08], [0.52, 5.36, 26.1], [0.11, 1.43, 25.42], [-5.48, 8.74, 25.54], [0.0, 4.21, 24.49], [-5.78, 11.74, 24.85]], "relaxed_positions_A": [[-4.14, 11.27, 6.73], [-6.2, 8.54, 6.71], [-2.07, 12.98, 7.16], [-4.14, 5.89, 7.15], [-2.07, 13.09, 9.78], [-4.14, 10.41, 9.89], [-4.14, 14.99, 9.9], [-6.21, 7.82, 10.12], [-4.14, 14.9, 12.67], [-2.07, 12.3, 12.88], [-6.21, 7.8, 12.88], [0.0, 9.71, 13.09], [-6.21, 7.79, 15.7], [-4.14, 14.21, 15.92], [-4.14, 9.7, 15.92], [-2.07, 11.61, 16.13], [-4.16, 9.66, 18.74], [-6.25, 7.18, 18.94], [-2.07, 11.46, 18.93], [-0.04, 13.51, 19.0], [-1.97, 11.57, 21.75], [-4.19, 8.79, 22.95], [-4.06, 13.47, 21.67], [-2.19, 15.41, 22.05], [0.0, 2.27, 6.73], [2.07, 8.54, 6.71], [-6.21, 12.98, 7.16], [-4.14, 14.89, 7.15], [-6.21, 13.09, 9.78], [0.0, 1.41, 9.89], [-0.0, 5.98, 9.9], [2.07, 7.82, 10.12], [0.0, 5.89, 12.67], [-6.21, 12.3, 12.88], [2.07, 7.8, 12.88], [-4.14, 9.71, 13.09], [2.07, 7.79, 15.7], [0.0, 5.2, 15.92], [0.0, 0.7, 15.92], [-6.21, 11.61, 16.13], [-0.05, 0.69, 18.78], [2.14, 7.05, 18.97], [-6.25, 11.54, 18.99], [-4.12, 13.43, 19.04], [-6.17, 11.57, 21.85], [-0.28, 0.45, 22.65], [0.05, 4.58, 22.27], [2.24, 6.26, 22.26], [0.0, 11.27, 6.73], [-2.06, 8.54, 6.71], [-2.07, 3.98, 7.16], [0.0, 5.89, 7.15], [-2.07, 4.09, 9.78], [0.0, 10.41, 9.89], [-4.14, 5.98, 9.9], [-2.07, 7.82, 10.12], [-4.14, 5.89, 12.67], [-2.07, 3.3, 12.88], [-2.07, 7.8, 12.88], [0.0, 0.71, 13.09], [-2.07, 7.79, 15.7], [-4.14, 5.2, 15.92], [0.0, 9.7, 15.92], [-2.07, 2.61, 16.13], [0.05, 9.66, 18.72], [-2.08, 7.11, 18.97], [-2.02, 2.63, 18.99], [0.03, 4.49, 19.31], [-2.22, 2.76, 21.85], [0.25, 8.81, 21.76], [-0.11, 13.64, 21.63], [-2.07, 6.4, 22.18], [0.35, 11.7, 47.1], [-1.2, 1.58, 47.12], [-1.31, 4.36, 46.39], [-4.19, 5.56, 46.39], [-0.68, 2.72, 45.72], [0.35, 4.95, 45.72], [-1.1, 12.32, 45.0], [1.81, 11.11, 45.0], [-0.17, 3.83, 44.28], [-2.76, 4.95, 44.03], [-1.2, 1.58, 42.44], [0.35, 11.71, 42.26], [-3.88, 5.46, 41.54], [-1.63, 4.45, 41.54], [-3.27, 3.83, 40.83], [-2.24, 6.08, 40.83], [1.47, 11.2, 40.12], [-0.77, 12.22, 40.12], [-2.76, 4.95, 39.4], [-5.34, 6.08, 39.22], [0.35, 11.71, 37.61], [-1.2, 1.58, 37.43], [-1.29, 4.34, 36.71], [-4.22, 5.57, 36.72], [-0.69, 2.7, 36.0], [0.35, 4.95, 36.0], [-1.12, 12.33, 35.29], [1.81, 11.09, 35.29], [-0.17, 3.83, 34.57], [-2.76, 4.95, 34.39], [-1.2, 1.58, 32.78], [0.35, 11.71, 32.6], [-3.88, 5.46, 31.89], [-1.63, 4.45, 31.89], [-3.27, 3.83, 31.17], [-2.24, 6.08, 31.17], [1.47, 11.2, 30.46], [-0.77, 12.22, 30.46], [-2.76, 4.95, 29.74], [-5.31, 6.16, 29.57], [0.41, 11.84, 28.01], [-0.96, 2.05, 27.67], [-1.1, 4.78, 26.95], [-4.28, 5.48, 27.11], [-1.76, 13.87, 26.37], [-4.87, 7.13, 26.37], [-1.13, 12.23, 25.7], [-2.16, 2.5, 25.6], [-5.36, 5.98, 25.0], [-2.75, 5.06, 24.96], [-1.72, 7.2, 47.1], [0.87, 6.08, 47.12], [0.76, 8.86, 46.39], [-2.13, 10.06, 46.39], [1.39, 7.22, 45.72], [2.42, 9.45, 45.72], [-3.17, 7.81, 45.0], [-0.26, 6.61, 45.0], [1.9, 8.34, 44.28], [-0.69, 9.45, 44.03], [0.86, 6.08, 42.44], [-1.72, 7.21, 42.26], [-1.81, 9.96, 41.54], [0.44, 8.95, 41.54], [-1.2, 8.33, 40.83], [-0.17, 10.58, 40.83], [-0.6, 6.7, 40.12], [-2.84, 7.71, 40.12], [-0.69, 9.46, 39.4], [-3.27, 10.58, 39.22], [-1.72, 7.2, 37.61], [0.86, 6.08, 37.43], [0.78, 8.84, 36.71], [-2.15, 10.08, 36.72], [1.38, 7.21, 36.0], [2.42, 9.46, 36.0], [-3.19, 7.82, 35.29], [-0.26, 6.59, 35.29], [1.9, 8.33, 34.57], [-0.69, 9.46, 34.39], [0.86, 6.08, 32.78], [-1.72, 7.21, 32.6], [-1.81, 9.96, 31.89], [0.44, 8.95, 31.89], [-1.2, 8.33, 31.17], [-0.17, 10.58, 31.17], [-0.6, 6.7, 30.46], [-2.84, 7.71, 30.46], [-0.69, 9.46, 29.74], [-3.26, 10.62, 29.56], [-1.68, 7.33, 27.96], [1.02, 6.48, 27.71], [1.0, 9.29, 27.02], [-2.18, 9.98, 27.07], [-3.83, 9.37, 26.36], [-2.79, 11.63, 26.36], [-3.23, 7.73, 25.68], [-0.06, 7.07, 25.61], [-3.3, 10.49, 24.97], [-0.6, 9.75, 24.94], [-4.83, 13.95, 47.1], [-2.24, 12.84, 47.12], [-2.34, 15.62, 46.39], [3.05, 7.81, 46.39], [-1.71, 13.97, 45.72], [-4.82, 7.2, 45.72], [2.0, 5.56, 45.0], [-3.37, 13.36, 45.0], [-5.34, 6.08, 44.28], [-3.79, 16.21, 44.03], [-2.24, 12.83, 42.44], [-4.83, 13.96, 42.26], [3.36, 7.71, 41.54], [-2.67, 15.7, 41.54], [-4.31, 15.08, 40.83], [-7.41, 8.33, 40.83], [-3.7, 13.45, 40.12], [2.33, 5.46, 40.12], [-3.79, 16.21, 39.4], [1.9, 8.33, 39.22], [-4.83, 13.96, 37.61], [-2.24, 12.83, 37.43], [-2.33, 15.59, 36.71], [3.02, 7.83, 36.72], [-1.72, 13.96, 36.0], [-4.82, 7.21, 36.0], [1.99, 5.57, 35.29], [-3.36, 13.34, 35.29], [-5.35, 6.08, 34.57], [-3.79, 16.21, 34.39], [-2.24, 12.83, 32.78], [-4.83, 13.96, 32.6], [3.36, 7.71, 31.89], [-2.67, 15.7, 31.89], [-4.31, 15.08, 31.17], [-7.41, 8.33, 31.17], [-3.7, 13.45, 30.46], [2.33, 5.46, 30.46], [-3.79, 16.21, 29.74], [1.93, 8.39, 29.55], [-4.8, 14.01, 28.0], [-2.3, 12.74, 27.8], [-2.38, 15.5, 27.08], [3.24, 8.25, 27.0], [1.58, 7.63, 26.3], [2.63, 9.88, 26.27], [2.19, 5.98, 25.66], [-3.42, 13.27, 25.66], [2.1, 8.75, 24.9], [-3.79, 15.93, 24.87], [-6.89, 9.45, 47.1], [-4.31, 8.33, 47.12], [-4.41, 11.11, 46.39], [0.98, 3.31, 46.39], [-3.78, 9.47, 45.72], [-2.76, 11.7, 45.72], [-0.07, 1.06, 45.0], [-5.43, 8.86, 45.0], [-3.27, 10.59, 44.28], [-5.86, 11.7, 44.03], [-4.31, 8.33, 42.44], [-6.89, 9.46, 42.26], [1.3, 3.21, 41.54], [-4.74, 11.2, 41.54], [-6.38, 10.58, 40.83], [-5.34, 12.83, 40.83], [-5.77, 8.95, 40.12], [0.26, 0.96, 40.12], [-5.86, 11.71, 39.4], [-0.17, 3.83, 39.22], [-6.9, 9.45, 37.61], [-4.31, 8.33, 37.43], [-4.4, 11.09, 36.71], [0.95, 3.32, 36.72], [-3.79, 9.46, 36.0], [-2.76, 11.71, 36.0], [-0.08, 1.07, 35.29], [-5.43, 8.84, 35.29], [-3.28, 10.58, 34.57], [-5.86, 11.71, 34.39], [-4.31, 8.33, 32.78], [-6.89, 9.46, 32.6], [1.3, 3.21, 31.89], [-4.74, 11.2, 31.89], [-6.38, 10.58, 31.17], [-5.34, 12.83, 31.17], [-5.77, 8.95, 30.46], [0.26, 0.96, 30.46], [-5.86, 11.71, 29.74], [-0.12, 3.92, 29.52], [-6.89, 9.46, 27.94], [-4.35, 8.26, 27.8], [-4.42, 11.01, 27.09], [1.12, 3.77, 26.95], [-0.51, 3.13, 26.22], [0.53, 5.41, 26.24], [0.12, 1.5, 25.55], [-5.47, 8.77, 25.66], [0.01, 4.28, 24.73], [-5.78, 11.8, 24.96]], "largest_force_eV_per_A": 0.079}, "run_times": ["structure search with the learned potential PET-MAD and D3 (272 atoms): 701 s on 16 vCPUs (AMD EPYC).", "r²SCAN+rVV10 potentials and edges of a bulk crystal in our DFT code, 2 runs (4 to 10 atoms): 5 to 11 s each on 16 vCPUs (AMD EPYC).", "HSE06 band edges of a bulk crystal in our DFT code (4 atoms): 29 s on 16 vCPUs (AMD EPYC).", "HSE06 band edges of a bulk crystal in our DFT code (10 atoms): 9 s on 16 vCPUs (AMD EPYC).", "r²SCAN+rVV10 relaxation of a slab in our DFT code, 3 runs (72 to 272 atoms): 100 to 2,092 s each on 16 vCPUs (AMD EPYC, Intel Xeon).", "r²SCAN+rVV10 single point of a slab in our DFT code, 3 runs (72 to 272 atoms): 35 to 785 s each on 16 vCPUs (Intel Xeon)."]}